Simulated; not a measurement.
{"formula": "K3YTe2O9", "space_group": "P6_3/mmc", "property": "Bader charges", "method": {"name": "r²SCAN, with Bader's analysis of the density", "program": "our DFT code", "known_error": "In our tests on over 100 crystals, our DFT code's and VASP's mean charges of an element differed by 0.01 e in the median, and by about 0.3 e at most, in perchlorates, where our DFT code's match a calculation with all the electrons."}, "notes": ["Sites are numbered by element in the order of the structure's list, and are given only where an element's atoms differ by 0.05 e or more.", "A Bader charge is not an oxidation state: in a salt it's usually smaller, and in an alloy it also counts how the atoms share the space.", "Our own script averages the atoms' charges, and gives any maximum of the density on a bond between two like atoms of a non-metal or metalloid to those atoms.", "The values leave out spin–orbit coupling.", "The remaining notes are on the crystal's structure and ground state.", "The gap in r²SCAN is typically 20 to 30% too narrow, by our tests."], "values": {"mean_charges_e": {"K": 0.87, "Y": 2.31, "Te": 3.39, "O": -1.3}, "charges_of_unlike_sites_e": {"O1": -1.24, "O2": -1.33}, "mean_basin_volumes_Å3": {"K": 18.4, "Y": 12.3, "Te": 8.7, "O": 15.4}}, "structure": {"cell": {"a": 5.953, "c": 14.536}, "sites": [["K", "2b", 0, 0, 0.25], ["K", "4f", "1/3", "2/3", 0.1058], ["Y", "2a", 0, 0, 0], ["Te", "4f", "1/3", "2/3", 0.6527], ["O", "6h", 0.5263, 0.0526, 0.25], ["O", "12k", 0.1766, 0.3532, 0.5886]], "relaxed_in": "r²SCAN", "starting_structure": "a guess, made by putting other elements into another crystal's structure, and relaxing or resizing it with learned potentials"}, "ground_state": {"method": "r²SCAN", "program": "our DFT code", "energy_above_hull_meV_per_atom": 0, "magnetic_order": "none"}, "run_times": {"this_property": ["Our DFT code, r²SCAN single point with Bader charges (30 atoms, 147 k-points): 12 s on 16 vCPUs (Intel Xeon)."]}}